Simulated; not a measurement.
{"material": "Cm AlGa₃N₄(010) [wurtzite (11-20)] on F-43m ZnS(100)", "family": "junctions of semiconductors and insulators", "design": {"substrate": "ZnS", "film": "AlGa3N4", "fit": 1}, "method": "One abrupt interface between two stoichiometric slabs in vacuum, at 0 K, with the film strained to the substrate. Indices are on the axes of each space group's standard setting. Each crystal was relaxed beforehand in r²SCAN+rVV10 in VASP. The learned potential PET-MAD ranked its faces and endings, and with D3 chose the arrangement, and but for magnetic metals and some other magnets set the film's thinning and inner displacements and each slab's far face, which DFT holds as they are. r²SCAN+rVV10 in our DFT code (PAW, 480 eV, dipole correction) relaxed up to 6 Å on each side of the interface, and the same atoms of each slab alone, for up to three pairs of endings. The values are those of the pair with the highest work of separation less the cost of its two cuts, which is the potential's less what the bare slabs gain in DFT. Band edges are those of the unstrained bulk crystals in HSE06, plus any spin–orbit shift from r²SCAN in VASP, lined up by the atoms' potentials in each slab's middle, and followed to the interface along any field there.", "check_against_measurements": {"summary": "The valence offsets were compared with published measurements on 103 pairs, whatever face was measured, and the conduction offsets on 40, many of them derived from measured gaps. They were 0.91 and 0.93 eV off (root mean square). Half of the valence offsets were within 0.38 eV, but 19 missed by over 1 eV, and the worst by 3.9 eV. Sorted afterwards, those with a face that is said to be made neutral by a partly filled plane, or with a warning of a field, did no better than predicting no change, and those with a gap of over 6 eV were about 1.2 eV off. The work and the dipole are unchecked. About a fifth of the library was added after this comparison: most of its magnets, ordered alloys and semimetals, every crystal of over 24 atoms, and those with Pr, Nd or a noble gas.", "properties": {"valence offset": {"bar": "missed, with a mean error in a change of 0.92 eV, against a bar of 0.35 and 1.76 for predicting no change", "least_change_taken_as_resolved": "0.95 eV"}, "conduction offset": {"bar": "missed, with a mean error in a change of 0.70 eV, against a bar of 0.35 and 1.42 for predicting no change", "least_change_taken_as_resolved": "0.95 eV"}}}, "known_limit": "Our DFT code often warns that a k-mesh, which is shifted off Γ, lacks the crystal's symmetry. For 107 bulk crystals with that warning, the HSE06 gaps were within 0.1 eV of VASP's. Its effect on the slabs is untested.", "warnings": ["AlGa₃N₄ is a small ordered cell, which stands for a crystal whose mixed atoms are usually disordered. Its gap and band edges may differ from a random one's by a few tenths of an eV.", "Nothing tests how far the two crystals would react in time, or whether this interface could be grown. Other faces, endings or oxygen contents can give very different values."], "caution": "Some of these results are doubtful; see the notes after them.", "substrate": {"formula": "ZnS", "space_group": "F-43m", "lattice_lengths_A": [5.37, 5.37, 5.37], "face": "(100)", "cells_in_the_ending": 2, "outer_planes_before_relaxing": "Zn, S₂ at 1.3 Å, Zn₂ at 2.7 Å", "on_the_relaxed_bare_face": "each element's outermost atom lies at a depth of 0.0 Å for Zn and 0.2 Å for S", "hse06_gap_eV": 3.4, "r2scan_rvv10_gap_without_spin_orbit_coupling_eV": 2.7, "spin_orbit_coupling_included": true, "bare_ionisation_energy_eV": 6.3, "bare_electron_affinity_eV": 2.89}, "film": {"formula": "AlGa3N4", "space_group": "Cm", "lattice_lengths_A": [11.642, 3.161, 5.475], "face": "(010)", "cells_in_the_ending": 1, "outer_planes_before_relaxing": "AlGa₃N₄, AlGa₃N₄ at 1.6 Å", "on_the_relaxed_bare_face": "each element's outermost atom lies at a depth of 0.0 Å for N, 0.2 Å for Ga and 0.3 Å for Al", "note": "The lattice lengths are the unstrained crystal's, and the bare levels the strained film's.", "hse06_gap_eV": 3.73, "r2scan_rvv10_gap_without_spin_orbit_coupling_eV": 2.87, "spin_orbit_coupling_included": true, "bare_ionisation_energy_eV": 6.73, "bare_electron_affinity_eV": 3.0}, "fit": "1 cell of AlGa₃N₄(010) on 4 of ZnS(100), with [001] along [001], in 57.7 Å² and 152 atoms; the film is strained by +4.5% and −1.9% in the plane and −0.3% along its normal", "values": {"valence_offset_eV": 0.13, "conduction_offset_eV": 0.46, "work_of_separation_J_per_m2": 1.63, "shortest_distance_across_A": 1.92, "interface_dipole_eV": 0.57, "alignment": "between types I and II, as the two valence edges are nearly level"}, "standard_errors": {}, "definitions": {"valence_offset_eV": "The film's valence edge less the substrate's.", "conduction_offset_eV": "The film's conduction edge less the substrate's.", "work_of_separation_J_per_m2": "The energy to part the interface into two relaxed slabs, with the film still strained.", "shortest_distance_across_A": "The shortest distance between an atom of the substrate and one of the film.", "interface_dipole_eV": "How far joining raises the film's levels against the substrate's, from where a common vacuum level puts them."}, "search": ["the learned potential PET-MAD, with D3's dispersion, relaxed 32 placings of 2 pairs of endings, and has a work of separation of 1.65 J/m² for this one", "ZnS(100) is made neutral by a partly filled outer plane, and ends, before relaxing and in 2 cells of its face, in Zn, S₂ at 1.3 Å, Zn₂ at 2.7 Å", "AlGa₃N₄ ends, before relaxing and in one cell of its face, in AlGa₃N₄, AlGa₃N₄ at 1.6 Å", "AlGa₃N₄'s indices are on its ordered cell's axes, and its (010) is the (11-20) face of its parent wurtzite"], "other_endings": ["in the same DFT with ZnS ending in S, Zn₂ at 1.3 Å, S₂ at 2.7 Å, which ranks 0.77 J/m² behind: valence offset −0.95 eV, conduction offset −0.62 eV, dipole −2.29 eV and work of separation 1.16 J/m², with a bare ionisation energy of 8.08 eV for ZnS and N–Zn nearest across (its joined cell's furthest atom, of S, moved 1.24 Å; less sure, for a rearranged joined cell)"], "bonding": "shortest distance across 1.92 Å (N–Zn, the film's atom first); contacts within 1.17 times their covalent radii and 0.7 Å of both atoms' shortest: N–Zn 3.5 per nm² at 1.92–1.93 Å, Al–S 1.7 per nm² at 2.40 Å, Ga–S 5.2 per nm² at 2.41–2.51 Å", "structure": {"cell_A": [[3.798, 3.798, 0.0], [-7.595, 7.595, 0.0], [0.0, 0.0, 50.4]], "symbols": "Zn S S Zn Zn S S Zn Zn S S Zn Zn S S Zn Zn S S Zn Zn S S Zn Zn S S Zn Zn S S Zn Zn S S Zn Zn S S Zn Zn S S Zn Zn S S Zn Zn S S Zn Zn S S Zn Ga Ga Ga Al N N N N Ga Ga Ga Al N N N N Ga Ga Ga Al N N N N Ga Ga Ga Al N N N N Ga Ga Ga Al N N N N Ga Ga Ga Al N N N N Ga Ga Ga Al N N N N Ga Ga Ga Al N N N N Ga Ga Ga Al N N N N Ga Ga Ga Al N N N N Ga Ga Ga Al N N N N Ga Ga Ga Al N N N N", "substrate_atoms": 56, "positions_from_the_learned_potential_A": [[1.89, 1.9, 7.27], [-0.21, 1.9, 7.47], [0.2, 5.7, 7.47], [3.8, 3.8, 8.86], [-0.0, 3.8, 8.86], [1.9, 3.78, 10.21], [-1.9, 3.82, 10.21], [1.9, 1.9, 11.57], [-1.9, 1.9, 11.55], [-0.0, 1.9, 12.89], [0.0, 5.7, 12.89], [-3.8, 3.8, 14.23], [0.0, 3.8, 14.23], [1.9, 3.8, 15.58], [-1.9, 3.8, 15.58], [1.9, 1.9, 16.92], [-1.9, 1.9, 16.92], [0.0, 1.9, 18.26], [0.0, 5.7, 18.26], [-0.04, 7.59, 19.6], [0.04, 3.8, 19.6], [1.9, 3.82, 21.01], [-1.9, 3.78, 20.89], [-1.88, 5.61, 22.25], [-1.87, 2.01, 22.34], [0.04, 1.8, 23.63], [-0.03, 5.66, 23.63], [0.88, 3.74, 24.39], [-1.9, 5.7, 7.27], [-4.01, 5.7, 7.47], [-3.59, 9.5, 7.47], [-0.0, 7.6, 8.86], [-3.8, 7.6, 8.86], [-1.9, 7.58, 10.21], [-5.7, 7.61, 10.21], [-1.9, 5.7, 11.57], [-5.7, 5.7, 11.55], [-3.8, 5.7, 12.89], [-3.8, 9.49, 12.89], [-7.6, 7.6, 14.23], [-3.8, 7.6, 14.23], [-1.9, 7.6, 15.58], [-5.7, 7.6, 15.58], [-1.9, 5.7, 16.92], [-5.7, 5.7, 16.92], [-3.8, 5.7, 18.26], [-3.8, 9.49, 18.26], [3.75, 3.8, 19.6], [-3.75, 7.6, 19.6], [-1.89, 7.61, 21.0], [-5.7, 7.59, 20.87], [-5.67, 9.41, 22.25], [-5.65, 5.81, 22.32], [-3.76, 5.61, 23.63], [-3.81, 9.44, 23.59], [-2.89, 7.54, 24.41], [0.85, 3.81, 42.9], [-2.06, 4.7, 42.88], [-2.92, 7.61, 42.9], [-5.82, 8.49, 42.86], [-0.29, 5.24, 43.03], [-3.48, 5.85, 43.13], [-4.11, 9.0, 43.09], [0.4, 2.03, 43.08], [-4.63, 5.74, 41.59], [-3.96, 10.18, 41.58], [-0.81, 1.93, 41.58], [-0.15, 6.37, 41.56], [-6.01, 7.2, 41.53], [2.21, 3.98, 41.55], [-2.24, 3.34, 41.54], [-1.55, 7.74, 41.55], [1.08, 3.86, 39.94], [-2.08, 4.48, 39.94], [-2.7, 7.65, 39.94], [-5.87, 8.28, 39.93], [-0.31, 5.32, 39.95], [-3.5, 5.88, 39.97], [-4.14, 9.04, 39.96], [0.34, 2.05, 39.96], [-4.61, 5.76, 38.38], [-3.98, 10.17, 38.38], [-0.8, 1.96, 38.39], [-0.17, 6.37, 38.38], [-6.01, 7.21, 38.38], [2.21, 3.99, 38.38], [-2.24, 3.34, 38.38], [-1.55, 7.76, 38.39], [1.08, 3.86, 36.81], [-2.08, 4.47, 36.81], [-2.7, 7.65, 36.81], [-5.87, 8.27, 36.81], [-0.31, 5.31, 36.81], [-3.49, 5.89, 36.81], [-4.14, 9.04, 36.81], [0.35, 2.06, 36.81], [-4.61, 5.76, 35.23], [-3.98, 10.17, 35.23], [-0.8, 1.96, 35.23], [-0.17, 6.37, 35.23], [-6.01, 7.21, 35.23], [2.21, 3.99, 35.23], [-2.24, 3.34, 35.23], [-1.55, 7.76, 35.23], [1.08, 3.86, 33.66], [-2.08, 4.47, 33.66], [-2.7, 7.65, 33.66], [-5.87, 8.27, 33.66], [-0.31, 5.31, 33.66], [-3.49, 5.89, 33.66], [-4.14, 9.04, 33.66], [0.35, 2.06, 33.66], [-4.61, 5.76, 32.08], [-3.98, 10.17, 32.08], [-0.8, 1.96, 32.08], [-0.17, 6.37, 32.08], [-6.01, 7.21, 32.08], [2.21, 3.99, 32.08], [-2.24, 3.34, 32.08], [-1.55, 7.76, 32.08], [1.07, 3.86, 30.52], [-2.08, 4.48, 30.51], [-2.7, 7.65, 30.52], [-5.87, 8.27, 30.52], [-0.31, 5.31, 30.51], [-3.49, 5.88, 30.51], [-4.14, 9.04, 30.51], [0.35, 2.05, 30.51], [-4.63, 5.76, 28.95], [-3.97, 10.18, 28.93], [-0.82, 1.95, 28.95], [-0.16, 6.37, 28.94], [-6.0, 7.22, 28.96], [2.2, 3.97, 28.94], [-2.23, 3.35, 28.95], [-1.56, 7.74, 28.94], [1.04, 3.83, 27.39], [-2.06, 4.47, 27.34], [-2.74, 7.62, 27.39], [-5.85, 8.26, 27.36], [-0.31, 5.32, 27.34], [-3.5, 5.85, 27.35], [-4.14, 9.04, 27.34], [0.33, 2.02, 27.35], [-4.78, 5.72, 25.91], [-3.92, 10.31, 25.84], [-0.97, 1.93, 25.92], [-0.12, 6.51, 25.85], [-5.97, 7.14, 25.92], [2.16, 3.93, 25.8], [-2.2, 3.32, 25.86], [-1.59, 7.7, 25.81]], "relaxed_positions_A": [[1.89, 1.9, 7.27], [-0.21, 1.9, 7.47], [0.2, 5.7, 7.47], [3.8, 3.8, 8.86], [-0.0, 3.8, 8.86], [1.9, 3.78, 10.21], [-1.9, 3.82, 10.21], [1.9, 1.9, 11.57], [-1.9, 1.9, 11.55], [0.0, 1.9, 12.89], [0.0, 5.7, 12.89], [-3.8, 3.8, 14.23], [0.0, 3.8, 14.23], [1.9, 3.8, 15.58], [-1.9, 3.8, 15.58], [1.9, 1.9, 16.92], [-1.9, 1.9, 16.92], [0.0, 1.9, 18.26], [0.0, 5.7, 18.26], [-0.04, 7.59, 19.6], [0.04, 3.8, 19.6], [1.9, 3.82, 21.0], [-1.9, 3.79, 20.88], [-1.88, 5.61, 22.25], [-1.86, 2.02, 22.34], [0.04, 1.8, 23.63], [-0.03, 5.67, 23.62], [0.87, 3.74, 24.39], [-1.9, 5.7, 7.27], [-4.01, 5.7, 7.47], [-3.59, 9.5, 7.47], [-0.0, 7.6, 8.86], [-3.8, 7.6, 8.86], [-1.9, 7.58, 10.21], [-5.7, 7.61, 10.21], [-1.9, 5.7, 11.57], [-5.7, 5.7, 11.55], [-3.8, 5.7, 12.89], [-3.8, 9.49, 12.89], [-7.6, 7.6, 14.23], [-3.8, 7.6, 14.23], [-1.9, 7.6, 15.58], [-5.7, 7.6, 15.58], [-1.9, 5.7, 16.92], [-5.7, 5.7, 16.92], [-3.8, 5.7, 18.26], [-3.8, 9.49, 18.26], [3.75, 3.8, 19.6], [-3.75, 7.6, 19.6], [-1.89, 7.62, 21.0], [-5.7, 7.59, 20.86], [-5.67, 9.41, 22.24], [-5.65, 5.82, 22.32], [-3.76, 5.61, 23.63], [-3.81, 9.44, 23.59], [-2.89, 7.54, 24.41], [0.85, 3.81, 42.92], [-2.06, 4.7, 42.9], [-2.92, 7.61, 42.91], [-5.82, 8.49, 42.88], [-0.29, 5.24, 43.05], [-3.48, 5.85, 43.15], [-4.11, 9.0, 43.1], [0.4, 2.03, 43.1], [-4.63, 5.74, 41.6], [-3.96, 10.18, 41.59], [-0.81, 1.94, 41.6], [-0.15, 6.38, 41.57], [-6.01, 7.2, 41.54], [2.21, 3.98, 41.57], [-2.24, 3.34, 41.56], [-1.55, 7.74, 41.57], [1.08, 3.86, 39.96], [-2.08, 4.48, 39.95], [-2.7, 7.65, 39.96], [-5.87, 8.28, 39.95], [-0.31, 5.32, 39.97], [-3.5, 5.88, 39.99], [-4.14, 9.04, 39.98], [0.34, 2.05, 39.98], [-4.61, 5.76, 38.4], [-3.98, 10.17, 38.4], [-0.8, 1.96, 38.4], [-0.18, 6.37, 38.4], [-6.01, 7.21, 38.4], [2.21, 3.99, 38.4], [-2.24, 3.34, 38.4], [-1.55, 7.76, 38.4], [1.08, 3.86, 36.83], [-2.08, 4.48, 36.83], [-2.7, 7.65, 36.83], [-5.87, 8.27, 36.82], [-0.31, 5.31, 36.82], [-3.49, 5.89, 36.83], [-4.14, 9.04, 36.83], [0.35, 2.06, 36.83], [-4.61, 5.76, 35.25], [-3.98, 10.17, 35.25], [-0.8, 1.96, 35.25], [-0.18, 6.37, 35.25], [-6.01, 7.21, 35.25], [2.21, 3.99, 35.25], [-2.24, 3.34, 35.25], [-1.55, 7.76, 35.25], [1.08, 3.86, 33.67], [-2.08, 4.48, 33.67], [-2.7, 7.65, 33.67], [-5.87, 8.27, 33.67], [-0.31, 5.31, 33.67], [-3.49, 5.89, 33.67], [-4.14, 9.04, 33.67], [0.35, 2.06, 33.67], [-4.61, 5.76, 32.1], [-3.98, 10.17, 32.1], [-0.8, 1.96, 32.1], [-0.18, 6.37, 32.1], [-6.01, 7.21, 32.1], [2.21, 3.99, 32.1], [-2.24, 3.34, 32.1], [-1.55, 7.76, 32.1], [1.08, 3.86, 30.53], [-2.08, 4.48, 30.52], [-2.7, 7.65, 30.53], [-5.87, 8.27, 30.53], [-0.31, 5.31, 30.52], [-3.49, 5.88, 30.52], [-4.13, 9.04, 30.52], [0.35, 2.05, 30.52], [-4.63, 5.76, 28.96], [-3.97, 10.18, 28.94], [-0.81, 1.95, 28.96], [-0.16, 6.37, 28.95], [-6.0, 7.22, 28.98], [2.19, 3.97, 28.95], [-2.23, 3.35, 28.97], [-1.56, 7.74, 28.95], [1.04, 3.83, 27.4], [-2.06, 4.47, 27.35], [-2.74, 7.62, 27.4], [-5.85, 8.26, 27.36], [-0.31, 5.32, 27.35], [-3.5, 5.85, 27.36], [-4.14, 9.04, 27.35], [0.33, 2.02, 27.36], [-4.77, 5.72, 25.92], [-3.93, 10.31, 25.84], [-0.97, 1.92, 25.93], [-0.12, 6.51, 25.86], [-5.97, 7.14, 25.93], [2.16, 3.93, 25.81], [-2.2, 3.31, 25.87], [-1.59, 7.7, 25.82]], "largest_force_eV_per_A": 0.012}, "notes_on_the_results": {"warnings": ["ZnS's bare levels, and so the dipole, are those of its partly filled plane, and may be far from a real surface's. So may the line-up, where the crystals hardly bond."]}, "run_times": ["structure search with the learned potential PET-MAD and D3 (152 atoms): 395 s on 16 vCPUs (AMD EPYC).", "r²SCAN+rVV10 potentials and edges of a bulk crystal in our DFT code, 2 runs (2 to 8 atoms): 4 to 8 s each on 16 vCPUs (AMD EPYC, Intel Xeon).", "HSE06 band edges of a bulk crystal in our DFT code, 2 runs (2 to 8 atoms): 9 to 14 s each on 16 vCPUs (Intel Xeon).", "r²SCAN+rVV10 relaxation of a slab in our DFT code, 5 runs (56 to 152 atoms): 31 to 295 s each on 16 vCPUs (AMD EPYC).", "r²SCAN+rVV10 single point of a slab in our DFT code, 5 runs (56 to 152 atoms): 18 to 156 s each on 16 vCPUs (AMD EPYC)."]}